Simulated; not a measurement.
{"reaction": "MoHCl3 + AlH3 → MoH2Cl2 + AlH2Cl", "what": "Exchange of ligands in the gas: Cl on Mo changes places with H on the Al of AlH3.", "about": "One reaction of two uncharged molecules in the gas. The first is a precursor for atomic layer or chemical vapour deposition, a fragment of one or the product of its earlier exchanges, and the other a co-reactant, etchant, by-product or radical that it may meet. Such reactions run where doses overlap, and are only analogues of those on a surface. The reaction was listed by rule, so the same pair may react faster in another way, and its molecules may never have been made. Each is taken as a monomer, though some, such as BH3 and many of Al's, dimerise. Formulas show which atoms are joined, and no multiple bonds.", "method": {"program": "PySCF 2.15.1, in Gaussian basis sets with density fitting. Elements beyond Kr have scalar-relativistic core potentials, and lighter ones no relativity.", "search": "The learned potential OrbMol-v2 searched each molecule's shapes, conformers and spins. It sought the path from random guesses with the bonds half made, and by drawing the free molecules together, and followed each saddle down on both sides. Isomers of one complex are taken to interconvert freely.", "structures": "The lowest few forms of each molecule and the lowest path's saddles were relaxed in ωB97X-D3(BJ), in def2-TZVP with def2-SVP on C and H. So were that path's intermediates, and the reactants' complex and the deepest one where the potential binds them by over 34 kJ/mol, in one whole spin. That functional also gave the harmonic vibrations (by finite differences), the dipoles, the Mayer bond orders and the Hirshfeld charges, whose free atoms are spherical, spin-restricted Hartree–Fock ones.", "energies": "Single points on those structures in def2-TZVPD, with no counterpoise correction. ωB97M-V is the main method, and each molecule has the spin that is lowest in it. Open shells are unrestricted, and so is a singlet saddle, pair's complex or molecule with a partly filled d shell, where ωB97X-D3(BJ) finds that lower. Those states were tested for stability only in that functional, from which the others start. The d⁰ molecules of Cr, Ru and Os were tested too, unless a doubt says otherwise, but are taken as open shells only where all four functionals prefer that by 8 kJ/mol or more, since exact exchange favours it. Other singlet molecules are restricted and untested. r²SCAN has no exact exchange, and usually puts barriers too low. Spin–orbit coupling is left out, but for the levels of free O, OH and halogen atoms, which are from separate first-order PBE0 runs in our DFT code.", "CCSD(T)": "On restricted Hartree–Fock orbitals with a frozen core, in def2-TZVPP, plus MP2's change on going to def2-QZVPP. It isn't extrapolated to a complete basis. Transition metals' outer s and p shells, and the d shells of Ga to Br and In to I, are correlated in these valence bases with no counterpoise correction, which overbinds their saddles and complexes (by up to 26 kJ/mol, or 39%, in a few tests in MP2).", "thermal_terms": "Ideal gases at 1 bar, of rigid rotors with unscaled harmonic vibrations, each in one conformer. The entropy of modes under about 100 cm⁻¹ is damped by Grimme's formula. All the methods share these terms.", "rates": "Transition-state theory from the free reactants over each saddle, with Eckart's tunnelling. That is in series with their meeting, as hard spheres 5 Å across, and with the products' parting, by detailed balance with such a meeting (or for a single product, with its falling apart at kT/h). They're forward rates, in the limit of high pressure, with any complex in a steady state. An error of 10 kJ/mol changes one eightfold at 300 °C. The shared entropies' error can be tenfold too, and isn't in the spread."}, "known_errors": ["Against measurements on small molecules, ωB97M-V missed three of our five marks. Its reaction enthalpies are off by 7 kJ/mol on average (8%) in 27 cases with no transition metal, which passed, and by 20 (24%) in 14 with one, which missed. Its 16 rates of abstraction are off threefold on average, which passed. Its 12 other rates are off twentyfold, and their changes between like cases by 106%, which missed. The worst are its only two of transition metals: Ti(NMe2)4 with NH3 is ten million times too slow, for no known reason, and Fe(CO)4 with H2, which changes spin, 20,000 times too fast. Its 20 activation energies are off by 7 kJ/mol (42%), which missed. In that order CCSD(T), which lacks that Ti case, is off by 6%, 16%, elevenfold, eightfold and 21%. Four more cases have no calculated rate. Nearly all the rates are of silanes and germanes, and none is of Mo, W, Ru, Rh or Ir, nor of an exchange between centres, a silylation, an addition to an oxo or a transfer of O.", "In 47 random cases with a rate, most of them small, a separate search from other random starts gave one over ten times higher in 1 (2%), by 300,000 times, and over ten times lower in 2.", "DFT refines only the potential's lowest saddle for a stage, unless that fails. "], "molecules": {"MoHCl3": {"spin": "triplet", "other_spins_over_it_kJ_mol": {"singlet, as one determinant that mixes spins (⟨S²⟩ is 1.00 in ωB97M-V), so the pure spin's gap can be twice this": {"ωB97M-V": 38.6, "PW6B95-D3(BJ)": 35.0, "PBE0-D3(BJ)": 37.9, "r²SCAN-D4": 42.8}}, "reacting_bonds": ["Mo–Cl 2.22 Å, order 1.10"], "charges_e": ["Mo +0.57"], "dipole_D": 0.32, "symmetry_number": 3}, "AlH3": {"spin": "singlet", "reacting_bonds": ["Al–H 1.59 Å, order 0.95"], "charges_e": ["Al +0.49"], "dipole_D": 0.0, "symmetry_number": 6}, "MoH2Cl2": {"spin": "triplet", "other_spins_over_it_kJ_mol": {"singlet, as one determinant that mixes spins (⟨S²⟩ is 0.92 in ωB97M-V), so the pure spin's gap can be twice this": {"ωB97M-V": 34.5, "PW6B95-D3(BJ)": 32.8, "PBE0-D3(BJ)": 35.4, "r²SCAN-D4": 39.8}}, "reacting_bonds": ["Mo–H 1.67 Å, order 0.98"], "charges_e": ["Mo +0.56"], "dipole_D": 0.39, "symmetry_number": 2}, "AlH2Cl": {"spin": "singlet", "reacting_bonds": ["Al–Cl 2.10 Å, order 1.18"], "charges_e": ["Al +0.52"], "dipole_D": 1.3, "symmetry_number": 2}}, "reaction_enthalpy_at_298_K_kJ_mol": {"ωB97M-V": -26.6, "PW6B95-D3(BJ)": -18.3, "PBE0-D3(BJ)": -19.0, "r²SCAN-D4": -18.4, "CCSD(T)": -18.3, "range": "8.3 kJ/mol, 41% of their mean size", "signs": "agree"}, "of_which_zero_point_kJ_mol": 1.5, "reaction_entropy_at_298_K_J_mol_K": 20.2, "ωB97M-V_reaction_free_energy_at_1_bar_kJ_mol": {"100 °C": -34.4, "200 °C": -36.9, "300 °C": -39.5, "400 °C": -42.2}, "paths": [{"whole_spin": "triplet", "tries": 64, "path": "The lowest found. A lower one may exist.", "stages": [{"no_barrier": "On the potential the free reactants can fall together into an intermediate with both the old and the new bonds with no barrier. ωB97X-D3(BJ) single points at 23 places on that approach, from +1 to -149 kJ/mol over those molecules in their lowest spins, show none over 4 kJ/mol, though one between two of them wouldn't show, and that functional and basis tend to bind more than ωB97M-V does."}, {"no_barrier": "On the potential the free products can fall together into an intermediate with both the old and the new bonds with no barrier. ωB97X-D3(BJ) single points at 18 places on that approach, from +1 to -126 kJ/mol over those molecules in their lowest spins, show none over 4 kJ/mol, though one between two of them wouldn't show, and that functional and basis tend to bind more than ωB97M-V does."}], "lowest_complexes_found": [{"what": "an intermediate with both the old and the new bonds", "enthalpy_over_the_free_reactants_at_298_K_kJ_mol": {"ωB97M-V": -114.9, "PW6B95-D3(BJ)": -119.0, "PBE0-D3(BJ)": -122.0, "r²SCAN-D4": -118.6, "range": "7.1 kJ/mol, 6% of their mean size", "signs": "agree"}, "entropy_at_298_K_J_mol_K": -140.2, "parting": ["Mo–Cl 2.39 Å, order 0.66", "Al–H 1.70 Å, order 0.44"], "forming": ["Mo–H 1.81 Å, order 0.48", "Al–Cl 2.28 Å, order 0.61"], "other_bonds_between_the_two": ["Mo–Al 2.91 Å, order 0.27"], "charge_on_the_first_reactants_atoms_e": 0.05, "spin_on_them": 1.95}, {"what": "the reactants' complex", "enthalpy_over_the_free_reactants_at_298_K_kJ_mol": {"ωB97M-V": -86.4, "PW6B95-D3(BJ)": -98.7, "PBE0-D3(BJ)": -101.9, "r²SCAN-D4": -102.7, "range": "16.3 kJ/mol, 17% of their mean size", "signs": "agree"}, "entropy_at_298_K_J_mol_K": -144.0, "parting": ["Mo–Cl 2.24 Å, order 1.15", "Al–H 1.69 Å, order 0.49"], "forming": ["Mo–H 1.85 Å, order 0.44", "Al–Cl 3.77 Å, order 0.00"], "other_bonds_between_the_two": ["Mo–Al 2.71 Å, order 0.50", "H–Al 1.81 Å, order 0.32"], "charge_on_the_first_reactants_atoms_e": 0.0, "spin_on_them": 1.93}]}], "rates": {"no_saddle": "The methods enter only by the reaction's free energy, so their agreement says nothing of the rate's error.", "°C": [100, 200, 300, 400], "log10_rate_constant_cm3_per_molecule_and_s": {"hard spheres": [-9.4, -9.3, -9.3, -9.2]}, "ωB97M-V_log10_chance_per_collision": [0.0, 0.0, 0.0, 0.0], "ωB97M-V_limited_at_300_°C_by": "the reactants' meeting, so this is only a ceiling, and the need to line up can make the real rate far lower"}, "doubts": ["Some of these results are doubtful; see the notes after them."], "notes_on_the_results": {"doubts": ["In DFT a triplet complex of the two, or a descent from their saddle, relaxed to a form with a new H–H bond, which isn't listed. So the pair may lose H2 instead of giving these products."]}, "run_times": ["search over shapes, conformers and spins, with the learned potential OrbMol-v2, 4 runs (4 to 5 atoms): 13 to 18 s each on 4 vCPUs (AMD EPYC, Intel Xeon).", "ωB97X-D3(BJ) relaxations and vibrations, and single points in four functionals, in PySCF, 2 runs (5 atoms): 690 to 934 s each on 16 vCPUs (AMD EPYC, Intel Xeon).", "ωB97X-D3(BJ) relaxations and vibrations, and single points in four functionals, in PySCF, 2 runs (4 atoms): 15 to 25 s each on 4 vCPUs (AMD EPYC).", "search for a reaction's path, with the learned potential OrbMol-v2 (9 atoms): 180 s on 16 vCPUs (AMD EPYC).", "ωB97X-D3(BJ) single points along a path, in PySCF, 2 runs (9 atoms): 736 to 988 s each on 8 vCPUs (AMD EPYC).", "ωB97X-D3(BJ) relaxation of a complex, in PySCF (9 atoms): 957 s on 8 vCPUs (AMD EPYC).", "ωB97X-V relaxation of a complex, in PySCF (9 atoms): 520 s on 32 vCPUs (AMD EPYC).", "ωB97X-D3(BJ) relaxation of a complex, its vibrations, and single points in four functionals, in PySCF, 2 runs (9 atoms): 495 to 552 s each on 8 vCPUs (AMD EPYC).", "CCSD(T) in a triple-zeta basis, and MP2 in that and a quadruple-zeta one, in PySCF, 2 runs (5 atoms): 526 to 897 s each on 8 vCPUs (AMD EPYC, Intel Xeon).", "CCSD(T) in a triple-zeta basis, and MP2 in that and a quadruple-zeta one, in PySCF, 2 runs (4 atoms): 7 to 17 s each on 4 vCPUs (AMD EPYC)."]}